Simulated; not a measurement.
{"material": "Fm-3m RbH(110) on P4/nmm LiOH(001)", "family": "junctions of semiconductors and insulators", "design": {"substrate": "LiOH", "film": "RbH", "fit": 1}, "method": "One abrupt interface between two stoichiometric slabs in vacuum, at 0 K, with the film strained to the substrate. Each crystal was relaxed beforehand in r²SCAN+rVV10 in VASP. The learned potential PET-MAD ranked its faces and endings, and with D3 chose the arrangement, and but for a ferromagnet set the film's thinning and inner displacements and each slab's far face, which DFT holds as they are. r²SCAN+rVV10 in our DFT code (PAW, 480 eV, dipole correction) relaxed up to 6 Å on each side of the interface, and the same atoms of each slab alone, for up to three pairs of endings. The values are those of the pair with the highest work of separation less what its two cuts cost in the potential. Band edges are those of the unstrained bulk crystals in HSE06, plus any spin–orbit shift from r²SCAN in VASP, lined up by the atoms' potentials in each slab's middle, and followed to the interface along any field there.", "check_against_measurements": {"summary": "The valence offsets were compared with published measurements on 103 pairs, whatever face was measured, and the conduction offsets on 40, many of them derived from measured gaps. They were 0.91 and 0.93 eV off (root mean square). Half of the valence offsets were within 0.38 eV, but 19 missed by over 1 eV, and the worst by 3.9 eV. Sorted afterwards, those with a face that is said to be made neutral by a partly filled plane, or with a warning of a field, did no better than predicting no change, and those with a gap of over 6 eV were about 1.2 eV off. The work and the dipole are unchecked. About a fifth of the library was added after this comparison: most of its magnets, ordered alloys and semimetals, every crystal of over 24 atoms, and those with Pr, Nd or a noble gas.", "properties": {"valence offset": {"bar": "missed, with a mean error in a change of 0.92 eV, against a bar of 0.35 and 1.76 for predicting no change", "least_change_taken_as_resolved": "0.95 eV"}, "conduction offset": {"bar": "missed, with a mean error in a change of 0.70 eV, against a bar of 0.35 and 1.42 for predicting no change", "least_change_taken_as_resolved": "0.95 eV"}}}, "known_limit": "Our DFT code often warns that a k-mesh, which is shifted off Γ, lacks the crystal's symmetry. For 107 bulk crystals with that warning, the HSE06 gaps were within 0.1 eV of VASP's. Its effect on the slabs is untested.", "warnings": ["Nothing tests whether the two crystals would react, or whether this interface could be grown. Other faces, endings or oxygen contents can give very different values."], "substrate": {"formula": "LiOH", "space_group": "P4/nmm", "lattice_lengths_A": [3.505, 3.505, 4.086], "face": "(001)", "cells_in_the_ending": 1, "outer_planes_before_relaxing": "H, O at 1.0 Å, Li₂ at 1.8 Å, O at 2.6 Å", "hse06_gap_eV": 6.19, "spin_orbit_coupling_included": false, "bare_ionisation_energy_eV": 6.0, "bare_electron_affinity_eV": -0.19}, "film": {"formula": "RbH", "space_group": "Fm-3m", "lattice_lengths_A": [5.961, 5.961, 5.961], "face": "(110)", "cells_in_the_ending": 1, "outer_planes_before_relaxing": "RbH, RbH at 2.1 Å", "hse06_gap_eV": 3.9, "spin_orbit_coupling_included": true, "bare_ionisation_energy_eV": 3.87, "bare_electron_affinity_eV": -0.03}, "fit": "3 cells of RbH(110) on 6 of LiOH(001), with [1-1-2] along [100], in 73.7 Å² and 234 atoms; the film is strained by +1.8% and −4.0% in the plane and +0.5% along its normal", "values": {"valence_offset_eV": 2.55, "conduction_offset_eV": 0.26, "work_of_separation_J_per_m2": 0.43, "shortest_distance_across_A": 1.59, "interface_dipole_eV": 0.42, "alignment": "staggered (type II), with the lower conduction edge in LiOH and the higher valence edge in RbH"}, "standard_errors": {}, "definitions": {"valence_offset_eV": "The film's valence edge less the substrate's.", "conduction_offset_eV": "The film's conduction edge less the substrate's.", "work_of_separation_J_per_m2": "The energy to part the interface into two relaxed slabs, with the film still strained.", "shortest_distance_across_A": "The shortest distance between an atom of the substrate and one of the film.", "interface_dipole_eV": "How far joining raises the film's levels against the substrate's, from where a common vacuum level puts them."}, "search": ["the learned potential PET-MAD, with D3's dispersion, relaxed 32 placings, and has a work of separation of 0.51 J/m² for this one", "LiOH ends, before relaxing and in one cell of its face, in H, O at 1.0 Å, Li₂ at 1.8 Å, O at 2.6 Å", "RbH ends, before relaxing and in one cell of its face, in RbH, RbH at 2.1 Å"], "other_endings": [], "bonding": "shortest distance across 1.59 Å (H–H, the film's atom first); contacts within 1.17 times their covalent radii and 0.7 Å of both atoms' shortest: Rb–H 2.7 per nm² at 2.73 Å, Rb–O 10.9 per nm² at 2.96–3.28 Å, Rb–Li 8.1 per nm² at 3.26–3.58 Å", "structure": {"cell_A": [[7.009, 0.0, 0.0], [0.0, 10.514, 0.0], [0.0, 0.0, 51.2]], "symbols": "H O Li Li O H H O Li Li O H H O Li Li O H H O Li Li O H H O Li Li O H H O Li Li O H H O Li Li O H H O Li Li O H H O Li Li O H H O Li Li O H H O Li Li O H H O Li Li O H H O Li Li O H H O Li Li O H H O Li Li O H H O Li Li O H H O Li Li O H H O Li Li O H H O Li Li O H H O Li Li O H H O Li Li O H H O Li Li O H H O Li Li O H H O Li Li O H H O Li Li O H H O Li Li O H H O Li Li O H H O Li Li O H H O Li Li O H H O Li Li O H Rb H Rb H Rb H Rb H Rb H Rb H Rb H Rb H Rb H Rb H Rb H Rb H Rb H Rb H Rb H Rb H Rb H Rb H Rb H Rb H Rb H Rb H Rb H Rb H Rb H Rb H Rb H", "substrate_atoms": 180, "positions_from_the_learned_potential_A": [[7.01, 1.74, 6.58], [0.0, 1.75, 7.54], [0.0, 10.51, 8.38], [1.75, 1.75, 8.38], [1.76, 10.51, 9.22], [1.74, 10.5, 10.18], [7.0, 1.75, 10.66], [0.0, 1.75, 11.62], [0.0, 0.0, 12.46], [1.75, 1.75, 12.46], [1.75, 0.0, 13.3], [1.75, 0.0, 14.27], [0.0, 1.75, 14.74], [0.0, 1.75, 15.7], [0.0, 0.0, 16.55], [1.75, 1.75, 16.55], [1.75, 0.0, 17.39], [1.75, 0.0, 18.35], [0.0, 1.75, 18.83], [0.0, 1.75, 19.79], [0.0, 0.0, 20.63], [1.75, 1.75, 20.63], [1.75, 0.0, 21.47], [1.73, 10.51, 22.43], [6.96, 1.86, 22.94], [6.97, 1.79, 23.9], [7.0, 10.51, 24.58], [1.74, 1.76, 24.73], [1.72, 10.51, 25.62], [1.18, 0.13, 26.43], [7.01, 5.25, 6.58], [0.0, 5.25, 7.54], [0.0, 3.5, 8.38], [1.75, 5.25, 8.38], [1.76, 3.5, 9.22], [1.74, 3.49, 10.18], [7.0, 5.25, 10.66], [0.0, 5.26, 11.62], [0.0, 3.5, 12.46], [1.75, 5.26, 12.46], [1.75, 3.5, 13.3], [1.75, 3.5, 14.27], [0.0, 5.26, 14.74], [0.0, 5.26, 15.7], [0.0, 3.5, 16.55], [1.75, 5.26, 16.55], [1.75, 3.5, 17.39], [1.75, 3.5, 18.35], [0.0, 5.26, 18.83], [0.0, 5.26, 19.79], [0.0, 3.5, 20.63], [1.75, 5.26, 20.63], [1.75, 3.5, 21.47], [1.72, 3.49, 22.43], [7.0, 5.25, 22.87], [7.0, 5.25, 23.83], [7.0, 3.53, 24.74], [1.77, 5.23, 24.52], [1.76, 3.57, 25.49], [1.99, 3.51, 26.44], [7.01, 8.75, 6.58], [0.0, 8.76, 7.54], [0.0, 7.01, 8.38], [1.75, 8.76, 8.38], [1.76, 7.01, 9.22], [1.74, 7.0, 10.18], [7.0, 8.76, 10.66], [0.0, 8.76, 11.62], [0.0, 7.01, 12.46], [1.75, 8.76, 12.46], [1.75, 7.01, 13.3], [1.75, 7.01, 14.27], [0.0, 8.76, 14.74], [0.0, 8.76, 15.7], [0.0, 7.01, 16.55], [1.75, 8.76, 16.55], [1.75, 7.01, 17.39], [1.75, 7.01, 18.35], [0.0, 8.76, 18.83], [0.0, 8.76, 19.79], [0.0, 7.01, 20.63], [1.75, 8.76, 20.63], [1.75, 7.01, 21.47], [1.74, 7.01, 22.43], [0.02, 8.64, 22.94], [0.02, 8.71, 23.9], [7.0, 6.97, 24.74], [1.75, 8.76, 24.72], [1.8, 6.94, 25.56], [2.26, 6.52, 26.29], [3.5, 1.74, 6.58], [3.51, 1.75, 7.54], [3.51, 10.51, 8.38], [5.26, 1.75, 8.38], [5.26, 10.51, 9.22], [5.25, 10.5, 10.18], [3.5, 1.75, 10.66], [3.5, 1.75, 11.62], [3.5, 0.0, 12.46], [5.26, 1.75, 12.46], [5.26, 0.0, 13.3], [5.26, 0.0, 14.27], [3.5, 1.75, 14.74], [3.5, 1.75, 15.7], [3.5, 0.0, 16.55], [5.26, 1.75, 16.55], [5.26, 0.0, 17.39], [5.26, 0.0, 18.35], [3.5, 1.75, 18.83], [3.5, 1.75, 19.79], [3.5, 0.0, 20.63], [5.26, 1.75, 20.63], [5.26, 0.0, 21.47], [5.25, 10.51, 22.43], [3.51, 1.57, 22.96], [3.51, 1.68, 23.92], [3.5, 10.51, 24.84], [5.25, 1.75, 24.72], [5.28, 10.5, 25.63], [5.81, 10.36, 26.43], [3.5, 5.25, 6.58], [3.51, 5.25, 7.54], [3.51, 3.5, 8.38], [5.26, 5.25, 8.38], [5.26, 3.5, 9.22], [5.25, 3.49, 10.18], [3.5, 5.25, 10.66], [3.5, 5.26, 11.62], [3.5, 3.5, 12.46], [5.26, 5.26, 12.46], [5.26, 3.5, 13.3], [5.26, 3.5, 14.27], [3.5, 5.26, 14.74], [3.5, 5.26, 15.7], [3.5, 3.5, 16.55], [5.26, 5.26, 16.55], [5.26, 3.5, 17.39], [5.26, 3.5, 18.35], [3.5, 5.26, 18.83], [3.5, 5.26, 19.79], [3.5, 3.5, 20.63], [5.26, 5.26, 20.63], [5.26, 3.5, 21.47], [5.24, 3.5, 22.43], [3.49, 5.25, 22.75], [3.5, 5.25, 23.71], [3.46, 3.49, 24.52], [5.23, 5.27, 24.52], [5.19, 3.56, 25.56], [4.72, 3.98, 26.29], [3.5, 8.75, 6.58], [3.51, 8.76, 7.54], [3.51, 7.01, 8.38], [5.26, 8.76, 8.38], [5.26, 7.01, 9.22], [5.25, 7.0, 10.18], [3.5, 8.76, 10.66], [3.5, 8.76, 11.62], [3.5, 7.01, 12.46], [5.26, 8.76, 12.46], [5.26, 7.01, 13.3], [5.26, 7.01, 14.27], [3.5, 8.76, 14.74], [3.5, 8.76, 15.7], [3.5, 7.01, 16.55], [5.26, 8.76, 16.55], [5.26, 7.01, 17.39], [5.26, 7.01, 18.35], [3.5, 8.76, 18.83], [3.5, 8.76, 19.79], [3.5, 7.01, 20.63], [5.26, 8.76, 20.63], [5.26, 7.01, 21.47], [5.25, 7.01, 22.43], [3.48, 8.93, 22.96], [3.49, 8.82, 23.91], [3.53, 7.01, 24.52], [5.26, 8.74, 24.73], [5.23, 6.94, 25.49], [5.02, 6.98, 26.44], [4.68, 1.73, 44.62], [0.02, 10.5, 44.44], [1.19, 1.74, 42.51], [3.51, 10.48, 42.63], [2.33, 8.74, 40.42], [0.0, 10.49, 40.35], [1.18, 1.73, 38.3], [5.85, 3.48, 38.3], [4.68, 1.73, 36.18], [0.01, 10.49, 36.18], [1.18, 1.73, 34.06], [3.51, 10.49, 34.06], [4.68, 1.73, 31.96], [0.0, 10.49, 32.01], [1.13, 1.74, 29.79], [5.84, 3.47, 29.83], [4.49, 1.72, 27.82], [0.0, 10.5, 27.85], [0.01, 5.23, 44.62], [2.35, 3.49, 44.44], [3.52, 5.24, 42.51], [5.84, 3.47, 42.63], [4.67, 1.73, 40.42], [2.34, 3.48, 40.35], [3.51, 5.23, 38.3], [1.18, 6.98, 38.3], [0.01, 5.23, 36.18], [2.35, 3.48, 36.18], [3.51, 5.23, 34.06], [5.85, 3.48, 34.06], [0.01, 5.24, 31.9], [2.32, 3.46, 32.04], [3.51, 5.24, 29.9], [1.18, 7.01, 29.82], [7.0, 5.24, 27.63], [2.37, 3.54, 28.06], [2.35, 8.74, 44.62], [4.69, 7.0, 44.44], [5.86, 8.75, 42.51], [1.17, 6.98, 42.63], [7.0, 5.23, 40.42], [4.68, 6.99, 40.35], [5.85, 8.74, 38.3], [3.51, 10.49, 38.3], [2.35, 8.74, 36.18], [4.68, 6.98, 36.18], [5.85, 8.74, 34.06], [1.18, 6.98, 34.06], [2.35, 8.74, 31.96], [4.7, 7.0, 32.04], [5.9, 8.74, 29.79], [3.51, 10.5, 29.93], [2.53, 8.78, 27.82], [4.65, 6.94, 28.06]], "relaxed_positions_A": [[7.01, 1.74, 6.58], [0.0, 1.75, 7.54], [0.0, 10.51, 8.38], [1.75, 1.75, 8.38], [1.76, 10.51, 9.22], [1.74, 10.5, 10.18], [7.0, 1.75, 10.66], [0.0, 1.75, 11.62], [0.0, 0.0, 12.46], [1.75, 1.75, 12.46], [1.75, 0.0, 13.3], [1.75, 0.0, 14.27], [0.0, 1.75, 14.74], [0.0, 1.75, 15.7], [0.0, 0.0, 16.55], [1.75, 1.75, 16.55], [1.75, 0.0, 17.39], [1.75, 0.0, 18.35], [0.0, 1.75, 18.83], [0.0, 1.75, 19.79], [0.0, 0.0, 20.63], [1.75, 1.75, 20.63], [1.75, 0.0, 21.47], [1.72, 10.51, 22.43], [6.98, 1.88, 22.97], [6.98, 1.79, 23.93], [7.0, 10.5, 24.63], [1.73, 1.76, 24.81], [1.71, 10.5, 25.66], [1.18, 0.1, 26.47], [7.01, 5.25, 6.58], [0.0, 5.25, 7.54], [0.0, 3.5, 8.38], [1.75, 5.25, 8.38], [1.76, 3.5, 9.22], [1.74, 3.49, 10.18], [7.0, 5.25, 10.66], [0.0, 5.26, 11.62], [0.0, 3.5, 12.46], [1.75, 5.26, 12.46], [1.75, 3.5, 13.3], [1.75, 3.5, 14.27], [0.0, 5.26, 14.74], [0.0, 5.26, 15.7], [0.0, 3.5, 16.55], [1.75, 5.26, 16.55], [1.75, 3.5, 17.39], [1.75, 3.5, 18.35], [0.0, 5.26, 18.83], [0.0, 5.26, 19.79], [0.0, 3.5, 20.63], [1.75, 5.26, 20.63], [1.75, 3.5, 21.47], [1.75, 3.5, 22.43], [7.0, 5.25, 22.91], [7.0, 5.25, 23.87], [7.01, 3.52, 24.8], [1.77, 5.23, 24.6], [1.76, 3.56, 25.53], [2.02, 3.53, 26.49], [7.01, 8.75, 6.58], [0.0, 8.76, 7.54], [0.0, 7.01, 8.38], [1.75, 8.76, 8.38], [1.76, 7.01, 9.22], [1.74, 7.0, 10.18], [7.0, 8.76, 10.66], [0.0, 8.76, 11.62], [0.0, 7.01, 12.46], [1.75, 8.76, 12.46], [1.75, 7.01, 13.3], [1.75, 7.01, 14.27], [0.0, 8.76, 14.74], [0.0, 8.76, 15.7], [0.0, 7.01, 16.55], [1.75, 8.76, 16.55], [1.75, 7.01, 17.39], [1.75, 7.01, 18.35], [0.0, 8.76, 18.83], [0.0, 8.76, 19.79], [0.0, 7.01, 20.63], [1.75, 8.76, 20.63], [1.75, 7.01, 21.47], [1.77, 7.01, 22.43], [0.02, 8.62, 22.97], [0.02, 8.71, 23.93], [7.0, 6.97, 24.8], [1.75, 8.75, 24.78], [1.8, 6.94, 25.61], [2.27, 6.57, 26.36], [3.5, 1.74, 6.58], [3.51, 1.75, 7.54], [3.51, 10.51, 8.38], [5.26, 1.75, 8.38], [5.26, 10.51, 9.22], [5.25, 10.5, 10.18], [3.5, 1.75, 10.66], [3.5, 1.75, 11.62], [3.5, 0.0, 12.46], [5.26, 1.75, 12.46], [5.26, 0.0, 13.3], [5.26, 0.0, 14.27], [3.5, 1.75, 14.74], [3.5, 1.75, 15.7], [3.5, 0.0, 16.55], [5.26, 1.75, 16.55], [5.26, 0.0, 17.39], [5.26, 0.0, 18.35], [3.5, 1.75, 18.83], [3.5, 1.75, 19.79], [3.5, 0.0, 20.63], [5.26, 1.75, 20.63], [5.26, 0.0, 21.47], [5.28, 10.51, 22.43], [3.5, 1.55, 23.0], [3.5, 1.68, 23.96], [3.5, 10.5, 24.92], [5.25, 1.74, 24.78], [5.29, 10.51, 25.66], [5.82, 10.38, 26.47], [3.5, 5.25, 6.58], [3.51, 5.25, 7.54], [3.51, 3.5, 8.38], [5.26, 5.25, 8.38], [5.26, 3.5, 9.22], [5.25, 3.49, 10.18], [3.5, 5.25, 10.66], [3.5, 5.26, 11.62], [3.5, 3.5, 12.46], [5.26, 5.26, 12.46], [5.26, 3.5, 13.3], [5.26, 3.5, 14.27], [3.5, 5.26, 14.74], [3.5, 5.26, 15.7], [3.5, 3.5, 16.55], [5.26, 5.26, 16.55], [5.26, 3.5, 17.39], [5.26, 3.5, 18.35], [3.5, 5.26, 18.83], [3.5, 5.26, 19.79], [3.5, 3.5, 20.63], [5.26, 5.26, 20.63], [5.26, 3.5, 21.47], [5.24, 3.5, 22.43], [3.5, 5.25, 22.79], [3.5, 5.25, 23.75], [3.46, 3.49, 24.59], [5.23, 5.26, 24.6], [5.2, 3.55, 25.61], [4.73, 3.92, 26.37], [3.5, 8.75, 6.58], [3.51, 8.76, 7.54], [3.51, 7.01, 8.38], [5.26, 8.76, 8.38], [5.26, 7.01, 9.22], [5.25, 7.0, 10.18], [3.5, 8.76, 10.66], [3.5, 8.76, 11.62], [3.5, 7.01, 12.46], [5.26, 8.76, 12.46], [5.26, 7.01, 13.3], [5.26, 7.01, 14.27], [3.5, 8.76, 14.74], [3.5, 8.76, 15.7], [3.5, 7.01, 16.55], [5.26, 8.76, 16.55], [5.26, 7.01, 17.39], [5.26, 7.01, 18.35], [3.5, 8.76, 18.83], [3.5, 8.76, 19.79], [3.5, 7.01, 20.63], [5.26, 8.76, 20.63], [5.26, 7.01, 21.47], [5.25, 7.02, 22.43], [3.49, 8.94, 23.0], [3.5, 8.81, 23.95], [3.54, 7.0, 24.59], [5.27, 8.74, 24.81], [5.24, 6.93, 25.53], [4.99, 6.96, 26.49], [4.68, 1.73, 44.7], [0.01, 10.51, 44.52], [1.19, 1.75, 42.59], [3.51, 10.49, 42.71], [2.33, 8.74, 40.5], [0.0, 10.5, 40.43], [1.17, 1.74, 38.38], [5.85, 3.49, 38.38], [4.68, 1.74, 36.26], [0.01, 10.5, 36.26], [1.17, 1.74, 34.14], [3.51, 10.5, 34.14], [4.68, 1.73, 32.05], [0.01, 10.5, 32.02], [1.15, 1.76, 29.87], [5.85, 3.49, 29.87], [4.57, 1.71, 27.97], [0.0, 10.5, 27.83], [0.01, 5.24, 44.7], [2.35, 3.5, 44.52], [3.52, 5.25, 42.59], [5.84, 3.48, 42.71], [4.66, 1.73, 40.5], [2.34, 3.49, 40.43], [3.51, 5.24, 38.38], [1.17, 6.99, 38.38], [0.01, 5.24, 36.26], [2.34, 3.49, 36.26], [3.51, 5.24, 34.14], [5.85, 3.49, 34.14], [0.01, 5.24, 32.0], [2.33, 3.47, 32.07], [3.51, 5.24, 29.99], [1.16, 6.99, 29.87], [7.01, 5.24, 27.71], [2.43, 3.57, 28.02], [2.34, 8.74, 44.7], [4.69, 7.0, 44.52], [5.86, 8.75, 42.59], [1.17, 6.98, 42.71], [7.0, 5.24, 40.5], [4.67, 7.0, 40.43], [5.85, 8.74, 38.38], [3.51, 10.5, 38.38], [2.34, 8.74, 36.26], [4.68, 6.99, 36.26], [5.85, 8.74, 34.14], [1.17, 6.99, 34.14], [2.34, 8.75, 32.05], [4.69, 7.01, 32.07], [5.87, 8.72, 29.88], [3.51, 10.5, 29.98], [2.45, 8.78, 27.96], [4.59, 6.92, 28.03]], "largest_force_eV_per_A": 0.034}, "run_times": ["structure search with the learned potential PET-MAD and D3 (234 atoms): 1,067 s on 16 vCPUs (AMD EPYC).", "r²SCAN+rVV10 potentials and edges of a bulk crystal in our DFT code, 2 runs (2 to 6 atoms): 3 to 5 s each on 16 vCPUs (AMD EPYC).", "HSE06 band edges of a bulk crystal in our DFT code, 2 runs (2 to 6 atoms): 5 s each on 16 vCPUs (AMD EPYC).", "r²SCAN+rVV10 relaxation of a slab in our DFT code, 3 runs (54 to 234 atoms): 20 to 342 s each on 16 vCPUs (AMD EPYC).", "r²SCAN+rVV10 single point of a slab in our DFT code, 3 runs (54 to 234 atoms): 36 to 111 s each on 16 vCPUs (AMD EPYC)."]}